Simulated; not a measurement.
{"property": "nucleation of a metal on a surface: a small cluster, flat against heaped", "metal": "Al", "atoms": 2, "substrate": "bare θ-TaN(0001), ending in Ta", "series": ["Al clusters on bare θ-TaN(0001), ending in Ta, by the number of atoms", "Clusters of 2 atoms on bare θ-TaN(0001), ending in Ta, by the metal", "Clusters of 2 Al atoms, by the substrate"], "slab": "The slab was cut from the bulk crystal, with 7 atomic layers, and Ta outermost on both sides. The lowest 3 are held at the bulk's places. Its cell has 84 atoms. θ-TaN has the structure of WC, and isn't the usual hexagonal phase, ε. Barrier films are mostly cubic or amorphous.", "method": "Plane-wave PAW DFT, with a dipole correction, a 3×3 k-mesh and 0.15 eV of Gaussian smearing, from which the energies are extrapolated to none. PBEsol (cutoff 510 eV) chose the structures. r²SCAN+rVV10 (510 eV) and RPBE (510 eV) relaxed those again wherever they give a value, with no wider search. All are on r²SCAN+rVV10's lattice. In the DFT code each final energy had a search for lower electronic states with collinear spins, which doesn't try every magnetic order. There is no spin–orbit, zero-point or thermal term, and no vibrations were calculated. The free atom is in each method's lowest state, which needn't be the real atom's.", "search": "The learned potentials PET-MAD-S v1.6.0 and PET-OMat-S v1.0.0 (with D3) and a third one relaxed 350 random, grown and altered starts, and any that split or came within 4.3 Å of its periodic image was dropped. PBEsol at 450 eV on a 2×2 k-mesh shifted off Γ began to relax 10 of their low structures, and went on with 6, of which 1 had the full settings. A potential also chose some of the relaxations' steps, but every structure here ends on DFT's own forces (at most 0.06 eV/Å, or 0.08 in the other relaxed methods).", "definitions": "A cluster is heaped if an atom sits on top of others, or stands over 1.2 Å above one and clearly further from the slab, so an upright one counts. Any other is called flat, and can be tilted, puckered or even three-dimensional. Either may be a saddle. One under which a bond of the slab has parted counts apart, as reacted. Reactions, alloying and defects weren't searched for. But for their difference, the energies are of the lower of flat and heaped, and a positive binding is a gain.", "known_errors": "This method missed our own marks against measurements. In r²SCAN+rVV10, dimers' binding on metals had a median error of 47% (0.09 eV; always guessing the measured median gives 34%), too strong in 6 of 14, with the right sign in 10 of 11 changes over 0.1 eV. Lone atoms' binding, nearly all on metals, had a median error of 26% (0.53 eV; always guessing the measured median gives 15%), too strong in 21 of 26, with the right sign in 48 of 62 changes over 0.1 eV. Whether the flat cluster of six is the lower gave the observed wetting in 50 of 59 pairs, and wrongly said 'wets' in 9 and 'does not wet' in 0, while guessing that metals alone are wetted gets 50. No nitride, silica or passivated face was among these. A search of twice the effort from another seed, on 25 random pairs of this sort, ended over 0.1 eV lower for 8 of 129 structures and as much higher for 1 (by at most 1.2 eV, or 11% of that one's binding against free atoms). It found 6 forms that the first hadn't, and missed 3. With a denser mesh (and a metal one layer thicker) or a wider sheet, the binding per atom of 12 clusters of four against free atoms moved by at most 0.09 eV (2%). Heaped less flat moved by at most 0.11 eV (10% of its mean size), but for one case whose new search missed the lowest heap, by 2.0 eV.", "doubts": ["Some of these results are doubtful; see the notes after them."], "energies_eV": {"binding per atom, against lone adatoms": {"PBEsol": 0.16, "r²SCAN+rVV10": 0.07, "RPBE": 0.13}, "binding of the last atom, against a lone adatom": {"PBEsol": 0.33, "r²SCAN+rVV10": 0.14, "RPBE": 0.26}, "energy per atom over the bulk metal": {"PBEsol": -0.43, "r²SCAN+rVV10": -0.51, "RPBE": -0.43}, "binding per atom, against free atoms": {"PBEsol": 4.24, "r²SCAN+rVV10": 4.25, "RPBE": 3.59}}, "agreement_on_the_sign": {"binding per atom, against lone adatoms": "all 3 methods agree"}, "forms_not_found": {"heaped": "Of the heaped structures that PBEsol followed, 2 became flat."}, "structures_in_PBEsol": {"surface_cell_ang": [[10.15, 0.0], [-5.07, 8.79]], "flat": {"shape": "a line", "raised_atoms": 0, "distances_between_neighbours_ang": [2.71], "each_atom's_nearest_in_the_slab_ang": ["Ta 2.68, Ta 2.76, Ta 2.84", "Ta 2.68, Ta 2.76, Ta 2.84"], "heights_over_the_clean_slab's_highest_atom_but_H_ang": [2.16, 2.16], "largest_move_of_a_slab_atom_but_H_ang": 0.06, "bader_charge_e": 0.13, "atoms'_Hirshfeld_moments_muB": [0.0, 0.0], "moment_of_the_cell_muB": 0.0, "work_function_eV": 4.68, "binding_within_the_cluster_lifted_off_and_frozen_eV": 1.75, "binding_of_that_frozen_cluster_to_the_slab_eV": 6.74, "distance_to_its_periodic_image_ang": 7.9, "atoms_from_its_middle_ang": ["Al -1.17 0.68 0.00", "Al 1.17 -0.68 0.00"], "nearest_slab_atoms_ang": ["Ta 0.37 0.63 -2.20", "Ta -2.19 2.08 -2.15", "Ta 2.90 -0.86 -2.15", "Ta 0.32 -2.32 -2.16", "Ta -2.17 -0.89 -2.16"]}}, "lone_adatom": {"binding_against_the_free_atom_eV": {"PBEsol": 4.08, "r²SCAN+rVV10": 4.18, "RPBE": 3.45}, "in_PBEsol": {"each_atom's_nearest_in_the_slab_ang": ["Ta 2.69, Ta 2.69, Ta 2.69"], "heights_over_the_clean_slab's_highest_atom_but_H_ang": [2.05], "largest_move_of_a_slab_atom_but_H_ang": 0.05, "bader_charge_e": 0.05, "atoms'_Hirshfeld_moments_muB": [0.0], "moment_of_the_cell_muB": 0.0, "work_function_eV": 4.64}}, "free_atom's_unpaired_electrons": {"PBEsol": 1.0, "r²SCAN+rVV10": 1.0, "RPBE": 1.0}, "bulk_metal_cohesive_energy_eV": {"PBEsol": 3.81, "r²SCAN+rVV10": 3.74, "RPBE": 3.16}, "clean_slab_in_PBEsol": {"work_function_eV": 5.13}, "notes_on_the_results": {"doubts": ["The program questioned the state or energy of the clean slab in r²SCAN+rVV10 (lower_energy_magnetic_state, unconfirmed_state).", "The clean slab is magnetic in r²SCAN+rVV10, which may be an artefact, and the energies there include whatever of that magnetism the metal quenches."]}, "run_times": ["relaxations with a learned potential, and not DFT, 5 runs (85 to 86 atoms): 1 to 14 s each on one shared H100.", "search for a cluster's structures on the learned potential PET-MAD-S v1.6.0, 2 runs (85 to 86 atoms): 174 to 574 s each on 8 vCPUs (AMD EPYC).", "search for a cluster's structures on the learned potential PET-OMat-S v1.0.0, 2 runs (85 to 86 atoms): 176 to 361 s each on 8 vCPUs (AMD EPYC).", "PBEsol points of a first look at a cluster, in the DFT code, 7 runs (85 to 86 atoms): 63 to 150 s each on 8 vCPUs (AMD EPYC, Intel Xeon).", "PBEsol points of a first look at a cluster (first steps chosen on PET-MAD-S v1.6.0, corrected to them), in the DFT code, 3 runs (85 to 86 atoms): 81 to 129 s each on 8 vCPUs (AMD EPYC, Intel Xeon).", "PBEsol points of a first look at a cluster (first steps chosen on PET-OMat-S v1.0.0, corrected to them), in the DFT code, 6 runs (85 to 86 atoms): 82 to 111 s each on 8 vCPUs (AMD EPYC, Intel Xeon).", "PBEsol points that relax a cluster (first steps chosen on PET-MAD-S v1.6.0, corrected to them), in the DFT code (86 atoms): 356 s on 8 vCPUs (AMD EPYC).", "PBEsol points that relax a cluster (first steps chosen on PET-OMat-S v1.0.0, corrected to them), in the DFT code, 4 runs (85 to 86 atoms): 246 to 534 s each on 8 vCPUs (AMD EPYC, Intel Xeon).", "PBEsol points that relax a cluster, with the search for lower states (first steps chosen on PET-OMat-S v1.0.0, corrected to them), in the DFT code, 2 runs (85 to 86 atoms): 1,140 to 1,520 s each on 16 vCPUs (AMD EPYC 9755, Intel Xeon).", "r²SCAN+rVV10 points that relax a cluster, with the search for lower states (first steps chosen on PET-OMat-S v1.0.0, corrected to them), in the DFT code (86 atoms): 5,918 s on 16 vCPUs (Intel Xeon).", "RPBE points that relax a cluster, with the search for lower states (first steps chosen on PET-OMat-S v1.0.0, corrected to them), in the DFT code (86 atoms): 1,069 s on 16 vCPUs (AMD EPYC).", "PBEsol single points of a cluster lifted off its slab, with the search for lower states, in the DFT code (2 atoms): 114 s on 8 vCPUs (Intel Xeon).", "r²SCAN+rVV10 relaxation of a clean slab (84 atoms): 3,767 s on 16 vCPUs (AMD EPYC).", "PBEsol relaxation of a clean slab, 2 runs (84 atoms): 87 to 429 s each on 16 vCPUs (AMD EPYC).", "test of whether clusters break a slab's bonds, on the learned potential PET-MAD-S v1.6.0 (88 atoms): 98 s on 4 vCPUs (AMD EPYC).", "test of whether clusters break a slab's bonds, on the learned potential PET-OMat-S v1.0.0 (88 atoms): 98 s on 4 vCPUs (AMD EPYC).", "drawing of a cluster's random starts, 14 runs (85 to 90 atoms): 2 to 4 s each on 4 vCPUs (AMD EPYC).", "PBEsol points that relax a cluster, with the search for lower states, in the DFT code (85 atoms): 778 s on 16 vCPUs (AMD EPYC).", "r²SCAN+rVV10 points that relax a cluster, with the search for lower states, in the DFT code (85 atoms): 3,208 s on 16 vCPUs (AMD EPYC).", "RPBE relaxation of a clean slab, 2 runs (84 atoms): 118 to 482 s each on 16 vCPUs (AMD EPYC).", "RPBE points that relax a cluster, with the search for lower states, in the DFT code (85 atoms): 1,463 s on 16 vCPUs (AMD EPYC 9755).", "PBEsol single point of a clean slab, with the search for lower states, in the DFT code (84 atoms): 392 s on 16 vCPUs (AMD EPYC).", "PBEsol states of a free atom in the DFT code (1 atoms): 78 s on 8 vCPUs (AMD EPYC).", "PBEsol relaxation of a bulk metal in the DFT code (1 atoms): 6 s on 8 vCPUs (AMD EPYC).", "r²SCAN+rVV10 single point of a clean slab, with the search for lower states, in the DFT code (84 atoms): 2,877 s on 16 vCPUs (AMD EPYC).", "r²SCAN+rVV10 states of a free atom in the DFT code (1 atoms): 249 s on 8 vCPUs (AMD EPYC).", "r²SCAN+rVV10 relaxation of a bulk metal in the DFT code (1 atoms): 8 s on 8 vCPUs (AMD EPYC).", "RPBE single point of a clean slab, with the search for lower states, in the DFT code (84 atoms): 492 s on 16 vCPUs (AMD EPYC).", "RPBE states of a free atom in the DFT code (1 atoms): 42 s on 8 vCPUs (AMD EPYC).", "RPBE relaxation of a bulk metal in the DFT code (1 atoms): 9 s on 8 vCPUs (AMD EPYC)."]}